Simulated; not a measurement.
{"series": "Pairs of an interstitial H with a defect on a site of Al in wurtzite AlN, at the charge +1", "what_changes": "the partner", "about": "These values are gathered from the members' own records, and the series may have further members that aren't given here. A pair of members is compared in the methods that have both. The methods disagree on it if two put it in opposite orders, each by more than any stated margin, and it's otherwise too close to tell if one is within that margin. Signs are counted likewise. A percentage is null where the mean size is within the margin. Agreement between methods doesn't show that they're right.", "quantities": [{"quantity": "the relaxation volume with the Fermi level tied to the conduction band's edge, in Å³", "methods_and_checks": ["Plane-wave PAW DFT, from supercells' stresses, with each method on its own lattice. Against measurements, and as a share of their mean size, HSE06 missed the volumes of 12 dopants in Si, Ge, GaAs and diamond by 20% on average, the pressure shifts of 16 levels in Si, Ge, GaAs and InP by 19%, and the traceless dipoles of 6 defects in Si and diamond by 26%, with every clear sign right. Most of those levels' shifts are largely the band's own. No other host was checked, and so no oxide or nitride."], "members": [{"member": "B on a site of Al", "HSE06": 3.8, "DD-r²SCAN": 3.9, "r²SCAN": 3.7}, {"member": "Ca on a site of Al", "HSE06": 20.9, "DD-r²SCAN": 20.9, "r²SCAN": 20.8}, {"member": "Li on a site of Al", "HSE06": 13.7, "DD-r²SCAN": 13.6, "r²SCAN": 13.3}, {"member": "Mg on a site of Al", "HSE06": 14.4, "DD-r²SCAN": 14.5, "HSEsol": 14.0}, {"member": "Sc on a site of Al", "HSE06": 15.8, "DD-r²SCAN": 15.9, "r²SCAN": 15.8}, {"member": "Y on a site of Al", "HSE06": 21.0, "DD-r²SCAN": 21.1, "r²SCAN": 21.2}, {"member": "Zn on a site of Al", "HSE06": 15.8, "DD-r²SCAN": 15.8, "HSEsol": 15.1}], "agreement": {"margin": 0.7, "all methods": {"on_each_member's_sign": {"agree": 7, "disagree": 0}, "on_each_pair's_order": {"agree": 18, "disagree": 0, "too_close_to_tell": 3}}, "DD-r²SCAN against HSE06": {"on_each_member's_sign": {"agree": 7, "disagree": 0}, "on_each_pair's_order": {"agree": 18, "disagree": 0, "too_close_to_tell": 3}, "mean_difference": 0.0429, "mean_absolute_difference_as_percent_of_the_mean_size": 0.5, "mean_absolute_difference_in_changes_between_members_as_percent_of_their_mean_size": 1.3}, "r²SCAN against HSE06": {"on_each_member's_sign": {"agree": 5, "disagree": 0}, "on_each_pair's_order": {"agree": 9, "disagree": 0, "too_close_to_tell": 1}, "mean_difference": -0.08, "mean_absolute_difference_as_percent_of_the_mean_size": 1.1, "mean_absolute_difference_in_changes_between_members_as_percent_of_their_mean_size": 3.1}, "HSEsol against HSE06": {"on_each_member's_sign": {"agree": 2, "disagree": 0}, "on_each_pair's_order": {"agree": 1, "disagree": 0}, "mean_difference": -0.55, "mean_absolute_difference_as_percent_of_the_mean_size": 3.6, "mean_absolute_difference_in_changes_between_members_as_percent_of_their_mean_size": 21.4}}}]}